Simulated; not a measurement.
{"formula": "BaTcF6", "space_group": "R-3", "property": "magnetic ordering temperature, exchange couplings and magnons", "method": {"name": "r²SCAN fit to collinear orders' energies, with a classical Monte Carlo", "program": "The DFT code and UppASD 6.0.2", "known_error": "On insulators in our tests, it came within a quarter of the measured ordering temperature for 8 of 17, and was mostly too high."}, "notes": ["These values belong to the calculated collinear order, which may well not be the real one, and another order would have others.", "The couplings are from the energies of collinear orders, with the relaxed crystal held. 16 runs were made, in cells of up to 32 atoms. The k-meshes have 24 to 50 points.", "The Curie–Weiss temperature is much rougher than an ordering temperature, and can have the wrong sign where couplings compete.", "A coupling's neighbours are the number of such pairs that an atom of its first site has, on average.", "With the same couplings, quantum spins S would have mean-field and Curie–Weiss temperatures (S + 1)/S times as large as these classical ones.", "The remaining notes are on the crystal's structure and ground state.", "r²SCAN can choose the wrong magnetic order, or give one to a crystal that really has none."], "caution": "Some of these results are doubtful; see the notes after them.", "structure": {"cell": {"a": 7.385, "c": 7.293}, "sites": [["Ba", "3a", 0, 0, 0], ["Tc", "3b", 0, 0, 0.5], ["F", "18f", 0.0691, 0.2326, 0.6644]], "relaxed_in": "r²SCAN", "starting_structure": "a guess, made by putting other elements into another crystal's structure, and relaxing or resizing it with learned potentials"}, "values": {"curie_temperature_K": 0.31, "mean_field_temperature_K": 0.47, "curie_weiss_temperature_K": 0.47, "model_keeps_the_order": true, "magnon_bandwidth_meV": 0.17, "spin_wave_stiffness_meV_Å2": 0.23, "exchange_stiffness_pJ_per_m": 0.0, "mean_spins_with_what_they_induce_μB": {"Tc": 3.0}, "chief_couplings": [{"pair": "Tc–Tc", "distance_Å": 4.91, "neighbours": 6, "J_meV": 0.02}, {"pair": "Tc–Tc", "distance_Å": 6.47, "neighbours": 6, "J_meV": 0.01}, {"pair": "Tc–Tc", "distance_Å": 7.29, "neighbours": 2, "J_meV": -0.01}, {"pair": "Tc–Tc", "distance_Å": 7.39, "neighbours": 6, "J_meV": 0.0}, {"pair": "Tc–Tc", "distance_Å": 8.87, "neighbours": 6, "J_meV": 0.0}]}, "ground_state": {"method": "r²SCAN", "program": "dft", "energy_above_hull_meV_per_atom": 0, "magnetic_order": "ferromagnetic", "kind_of_order_is_decided_in_this_method": false}, "notes_on_the_results": {"notes": ["They are fitted to E = −Σ J e·e over pairs of unit vectors, so a positive J favours parallel spins. There are 5 couplings, out to 8.9 Å, which take in those of longer bonds. The fit misses the energies by 0.00 meV per spin, where those energies span 0.12 meV per spin.", "All of one atom's couplings add up to: Tc +0.12 meV.", "In the model this order is stable against every small turn, so no spiral, canting or other order lies lower.", "Couplings that oppose this order cancel 35% of those that favour it. The Monte Carlo's figure is sensitive to errors in that share.", "The magnons are from linear spin-wave theory without anisotropy. Their stiffness is the geometric mean of three principal values that run from 0.18 to 0.36 meV Å².", "The remaining notes are on the crystal's structure and ground state.", "Learned potentials relaxed some other structures of this formula and put them higher, and DFT didn't calculate them, so one may still be lower.", "The magnetic order is undecided, since the lowest states are too close to rank with confidence.", "The gap depends on the order: in r²SCAN and on the same k-points, another state, with opposed spins and no net moment, has a gap that is 0.06 eV wider.", "Without a U, the gap in r²SCAN of a compound with moments on an open d shell can be several times too narrow."]}, "run_times": {"this_property": ["r²SCAN single point, 4 runs (16 atoms, spin-polarised): from 9 s (50 k-points) to 17 s (40 k-points) on 4 vCPUs (Intel Xeon), summing to 53 s.", "r²SCAN single point, 12 runs (spin-polarised): from 7 s (16 atoms, 48 k-points) to 20 s (32 atoms, 36 k-points) on 16 vCPUs (Intel Xeon), summing to 2.5 min.", "UppASD, classical Heisenberg Monte Carlo temperature scan with the model's ground state and spin waves (1 spin and 13 couplings per cell, supercells of some thousands of spins): 17 s on 16 vCPUs (Intel Xeon).", "Together these used 48 vCPU-minutes."]}}